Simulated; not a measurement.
{"material": "Pnnm RuAs₂(010) on F-43m GaP(110)", "family": "junctions of semiconductors and insulators", "design": {"substrate": "GaP", "film": "RuAs2", "fit": 1}, "method": "One abrupt interface between two stoichiometric slabs in vacuum, at 0 K, with the film strained to the substrate. Indices are on the axes of each space group's standard setting. Each crystal was relaxed beforehand in r²SCAN+rVV10 in VASP. The learned potential PET-MAD ranked its faces and endings, and with D3 chose the arrangement, and but for magnetic metals and some other magnets set the film's thinning and inner displacements and each slab's far face, which DFT holds as they are. r²SCAN+rVV10 in our DFT code (PAW, 480 eV, dipole correction) relaxed up to 6 Å on each side of the interface, and the same atoms of each slab alone, for up to three pairs of endings. The values are those of the pair with the highest work of separation less the cost of its two cuts, which is the potential's less what the bare slabs gain in DFT. Band edges are those of the unstrained bulk crystals in HSE06, plus any spin–orbit shift from r²SCAN in VASP, lined up by the atoms' potentials in each slab's middle, and followed to the interface along any field there.", "check_against_measurements": {"summary": "The valence offsets were compared with published measurements on 103 pairs, whatever face was measured, and the conduction offsets on 40, many of them derived from measured gaps. They were 0.91 and 0.93 eV off (root mean square). Half of the valence offsets were within 0.38 eV, but 19 missed by over 1 eV, and the worst by 3.9 eV. Sorted afterwards, those with a face that is said to be made neutral by a partly filled plane, or with a warning of a field, did no better than predicting no change, and those with a gap of over 6 eV were about 1.2 eV off. The work and the dipole are unchecked. About a fifth of the library was added after this comparison: most of its magnets, ordered alloys and semimetals, every crystal of over 24 atoms, and those with Pr, Nd or a noble gas.", "properties": {"valence offset": {"bar": "missed, with a mean error in a change of 0.92 eV, against a bar of 0.35 and 1.76 for predicting no change", "least_change_taken_as_resolved": "0.95 eV"}, "conduction offset": {"bar": "missed, with a mean error in a change of 0.70 eV, against a bar of 0.35 and 1.42 for predicting no change", "least_change_taken_as_resolved": "0.95 eV"}}}, "known_limit": "Our DFT code often warns that a k-mesh, which is shifted off Γ, lacks the crystal's symmetry. For 107 bulk crystals with that warning, the HSE06 gaps were within 0.1 eV of VASP's. Its effect on the slabs is untested.", "warnings": ["Nothing tests how far the two crystals would react in time, or whether this interface could be grown. Other faces, endings or oxygen contents can give very different values."], "substrate": {"formula": "GaP", "space_group": "F-43m", "lattice_lengths_A": [5.434, 5.434, 5.434], "face": "(110)", "cells_in_the_ending": 1, "outer_planes_before_relaxing": "GaP, GaP at 1.9 Å", "on_the_relaxed_bare_face": "each element's outermost atom lies at a depth of 0.0 Å for P and 0.6 Å for Ga", "hse06_gap_eV": 2.21, "r2scan_rvv10_gap_without_spin_orbit_coupling_eV": 1.79, "spin_orbit_coupling_included": true, "bare_ionisation_energy_eV": 5.75, "bare_electron_affinity_eV": 3.54}, "film": {"formula": "RuAs2", "space_group": "Pnnm", "lattice_lengths_A": [5.427, 6.193, 2.992], "face": "(010)", "cells_in_the_ending": 1, "outer_planes_before_relaxing": "As, Ru at 0.8 Å, As at 1.7 Å", "on_the_relaxed_bare_face": "each element's outermost atom lies at a depth of 0.0 Å for As and 1.0 Å for Ru", "note": "The lattice lengths are the unstrained crystal's, and the bare levels the strained film's.", "hse06_gap_eV": 1.0, "r2scan_rvv10_gap_without_spin_orbit_coupling_eV": 0.62, "spin_orbit_coupling_included": true, "bare_ionisation_energy_eV": 5.86, "bare_electron_affinity_eV": 4.86}, "fit": "4 cells of RuAs₂(010) on 3 of GaP(110), with [100] along [001], in 62.6 Å² and 156 atoms; the film is strained by +0.1% and −3.7% in the plane and +0.5% along its normal", "values": {"valence_offset_eV": -0.37, "conduction_offset_eV": -1.59, "work_of_separation_J_per_m2": 1.68, "shortest_distance_across_A": 2.46, "interface_dipole_eV": -0.27, "alignment": "staggered (type II), with the lower conduction edge in RuAs₂ and the higher valence edge in GaP"}, "standard_errors": {}, "definitions": {"valence_offset_eV": "The film's valence edge less the substrate's.", "conduction_offset_eV": "The film's conduction edge less the substrate's.", "work_of_separation_J_per_m2": "The energy to part the interface into two relaxed slabs, with the film still strained.", "shortest_distance_across_A": "The shortest distance between an atom of the substrate and one of the film.", "interface_dipole_eV": "How far joining raises the film's levels against the substrate's, from where a common vacuum level puts them."}, "search": ["the learned potential PET-MAD, with D3's dispersion, relaxed 32 placings, and has a work of separation of 1.77 J/m² for this one", "GaP ends, before relaxing and in one cell of its face, in GaP, GaP at 1.9 Å", "RuAs₂ ends, before relaxing and in one cell of its face, in As, Ru at 0.8 Å, As at 1.7 Å"], "other_endings": [], "bonding": "shortest distance across 2.46 Å (Ru–P, the film's atom first); contacts within 1.17 times their covalent radii and 0.7 Å of both atoms' shortest: Ru–P 4.8 per nm² at 2.46–2.61 Å, As–Ga 6.4 per nm² at 2.47–2.82 Å", "structure": {"cell_A": [[0.0, 5.434, 0.0], [-11.528, 0.0, 0.0], [0.0, 0.0, 56.0]], "symbols": "Ga P Ga P Ga P Ga P Ga P Ga P Ga P Ga P Ga P Ga P Ga P Ga P Ga P Ga P Ga P Ga P Ga P Ga P Ga P Ga P Ga P Ga P Ga P Ga P Ga P Ga P Ga P Ga P Ga P Ga P As Ru As As Ru As As Ru As As Ru As As Ru As As Ru As As Ru As As Ru As As Ru As As Ru As As Ru As As Ru As As Ru As As Ru As As Ru As As Ru As As Ru As As Ru As As Ru As As Ru As As Ru As As Ru As As Ru As As Ru As As Ru As As Ru As As Ru As As Ru As As Ru As As Ru As As Ru As As Ru As", "substrate_atoms": 60, "positions_from_the_learned_potential_A": [[-5.77, 2.34, 7.31], [-7.69, 1.2, 6.71], [-7.69, 0.0, 8.75], [-5.77, 4.08, 8.84], [-5.76, 2.7, 10.77], [-7.69, 1.34, 10.73], [-7.69, 0.0, 12.67], [-5.76, 4.08, 12.67], [-5.76, 2.72, 14.59], [-7.69, 1.36, 14.59], [-7.69, 0.0, 16.51], [-5.76, 4.08, 16.51], [-5.76, 2.72, 18.43], [-7.69, 1.36, 18.43], [-7.67, 5.4, 20.3], [-5.75, 4.05, 20.4], [-5.78, 2.7, 22.38], [-7.7, 1.38, 22.14], [-7.76, 5.38, 23.92], [-5.91, 4.02, 24.36], [-1.93, 2.34, 7.31], [-3.85, 1.2, 6.71], [-3.84, 0.0, 8.75], [-1.92, 4.08, 8.84], [-1.92, 2.7, 10.77], [-3.84, 1.34, 10.73], [-3.84, 0.0, 12.67], [-1.92, 4.08, 12.67], [-1.92, 2.72, 14.59], [-3.84, 1.36, 14.59], [-3.84, 0.0, 16.51], [-1.92, 4.08, 16.51], [-1.92, 2.72, 18.43], [-3.84, 1.36, 18.43], [-3.84, 0.01, 20.36], [-1.94, 4.05, 20.4], [-1.91, 2.7, 22.38], [-3.85, 1.34, 22.31], [-3.84, 5.3, 24.14], [-1.78, 4.01, 24.35], [-9.61, 2.34, 7.31], [-0.01, 1.2, 6.71], [-0.0, 0.0, 8.75], [-9.61, 4.08, 8.84], [-9.61, 2.7, 10.77], [-0.0, 1.34, 10.73], [0.0, 0.0, 12.67], [-9.61, 4.08, 12.67], [-9.61, 2.72, 14.59], [0.0, 1.36, 14.59], [0.0, 0.0, 16.51], [-9.61, 4.08, 16.51], [-9.61, 2.72, 18.43], [0.0, 1.36, 18.43], [-0.02, 5.4, 20.3], [-9.61, 4.08, 20.35], [-9.61, 2.72, 22.28], [-11.52, 1.39, 22.14], [-11.46, 5.38, 23.91], [-9.62, 4.01, 24.25], [-0.99, 4.13, 49.29], [-2.43, 0.46, 48.31], [-0.98, 2.31, 47.6], [-2.43, 5.04, 46.13], [-0.99, 3.24, 45.31], [-2.43, 1.45, 44.47], [-0.99, 4.16, 43.05], [-2.43, 0.53, 42.21], [-0.99, 2.34, 41.37], [-2.43, 5.06, 39.94], [-0.99, 3.25, 39.1], [-2.43, 1.44, 38.26], [-0.99, 4.16, 36.83], [-2.43, 0.53, 35.99], [-0.99, 2.34, 35.15], [-2.43, 5.06, 33.71], [-0.99, 3.25, 32.88], [-2.43, 1.44, 32.04], [-0.98, 4.15, 30.61], [-2.42, 0.53, 29.8], [-0.97, 2.34, 28.92], [-2.44, 5.02, 27.6], [-1.08, 3.21, 26.63], [-2.54, 1.38, 25.96], [-3.87, 4.13, 49.29], [-5.31, 0.46, 48.31], [-3.87, 2.31, 47.6], [-5.31, 5.04, 46.13], [-3.87, 3.24, 45.31], [-5.31, 1.45, 44.47], [-3.87, 4.16, 43.05], [-5.31, 0.53, 42.21], [-3.87, 2.34, 41.37], [-5.31, 5.06, 39.94], [-3.87, 3.25, 39.1], [-5.31, 1.44, 38.26], [-3.87, 4.16, 36.83], [-5.31, 0.53, 35.99], [-3.87, 2.34, 35.15], [-5.31, 5.06, 33.71], [-3.87, 3.25, 32.88], [-5.31, 1.44, 32.04], [-3.87, 4.19, 30.65], [-5.33, 0.53, 29.81], [-3.87, 2.34, 29.01], [-5.31, 5.03, 27.6], [-3.87, 3.21, 26.86], [-5.22, 1.38, 25.95], [-6.75, 4.13, 49.29], [-8.19, 0.46, 48.31], [-6.75, 2.31, 47.6], [-8.19, 5.04, 46.13], [-6.75, 3.24, 45.31], [-8.19, 1.45, 44.47], [-6.75, 4.16, 43.05], [-8.2, 0.53, 42.21], [-6.75, 2.34, 41.37], [-8.2, 5.06, 39.94], [-6.76, 3.25, 39.1], [-8.2, 1.44, 38.26], [-6.75, 4.16, 36.83], [-8.2, 0.53, 35.99], [-6.75, 2.34, 35.15], [-8.2, 5.06, 33.71], [-6.76, 3.25, 32.88], [-8.2, 1.44, 32.04], [-6.76, 4.15, 30.61], [-8.2, 0.51, 29.76], [-6.77, 2.34, 28.92], [-8.18, 5.0, 27.49], [-6.66, 3.22, 26.64], [-8.11, 1.41, 25.88], [-9.63, 4.13, 49.29], [-11.08, 0.46, 48.31], [-9.63, 2.31, 47.6], [-11.07, 5.04, 46.13], [-9.63, 3.24, 45.31], [-11.07, 1.45, 44.47], [-9.64, 4.16, 43.05], [-11.08, 0.53, 42.21], [-9.64, 2.34, 41.37], [-11.08, 5.06, 39.94], [-9.64, 3.25, 39.1], [-11.08, 1.44, 38.26], [-9.64, 4.16, 36.83], [-11.08, 0.53, 35.99], [-9.64, 2.34, 35.15], [-11.08, 5.06, 33.71], [-9.64, 3.25, 32.88], [-11.08, 1.44, 32.04], [-9.64, 4.14, 30.59], [-11.07, 0.51, 29.76], [-9.64, 2.33, 28.9], [-11.09, 5.0, 27.48], [-9.63, 3.18, 26.54], [-11.16, 1.41, 25.88]], "relaxed_positions_A": [[-5.77, 2.34, 7.31], [-7.69, 1.2, 6.71], [-7.69, 0.0, 8.75], [-5.77, 4.08, 8.84], [-5.76, 2.7, 10.77], [-7.69, 1.34, 10.73], [-7.69, 0.0, 12.67], [-5.76, 4.08, 12.67], [-5.76, 2.72, 14.59], [-7.69, 1.36, 14.59], [-7.69, 0.0, 16.51], [-5.76, 4.08, 16.51], [-5.76, 2.72, 18.43], [-7.69, 1.36, 18.43], [-7.66, 5.4, 20.31], [-5.74, 4.04, 20.4], [-5.76, 2.7, 22.39], [-7.69, 1.38, 22.16], [-7.75, 5.39, 23.96], [-5.87, 4.02, 24.37], [-1.93, 2.34, 7.31], [-3.85, 1.2, 6.71], [-3.84, 0.0, 8.75], [-1.92, 4.08, 8.84], [-1.92, 2.7, 10.77], [-3.84, 1.34, 10.73], [-3.84, 0.0, 12.67], [-1.92, 4.08, 12.67], [-1.92, 2.72, 14.59], [-3.84, 1.36, 14.59], [-3.84, 0.0, 16.51], [-1.92, 4.08, 16.51], [-1.92, 2.72, 18.43], [-3.84, 1.36, 18.43], [-3.84, -0.0, 20.35], [-1.93, 4.05, 20.4], [-1.9, 2.69, 22.37], [-3.83, 1.32, 22.3], [-3.79, 5.27, 24.12], [-1.76, 4.01, 24.34], [-9.61, 2.34, 7.31], [-0.01, 1.2, 6.71], [-0.0, 0.0, 8.75], [-9.61, 4.08, 8.84], [-9.61, 2.7, 10.77], [-0.0, 1.34, 10.73], [0.0, 0.0, 12.67], [-9.61, 4.08, 12.67], [-9.61, 2.72, 14.59], [0.0, 1.36, 14.59], [0.0, 0.0, 16.51], [-9.61, 4.08, 16.51], [-9.61, 2.72, 18.43], [0.0, 1.36, 18.43], [-0.01, 5.4, 20.3], [-9.6, 4.08, 20.36], [-9.6, 2.73, 22.29], [-11.5, 1.38, 22.14], [-11.44, 5.39, 23.94], [-9.6, 4.01, 24.27], [-1.0, 4.16, 49.34], [-2.44, 0.48, 48.35], [-1.0, 2.33, 47.64], [-2.44, 5.07, 46.17], [-1.0, 3.26, 45.35], [-2.44, 1.48, 44.51], [-1.0, 4.18, 43.09], [-2.45, 0.56, 42.25], [-1.0, 2.37, 41.42], [-2.45, 5.08, 39.98], [-1.01, 3.27, 39.14], [-2.45, 1.46, 38.3], [-1.0, 4.18, 36.87], [-2.45, 0.56, 36.03], [-1.0, 2.37, 35.19], [-2.45, 5.08, 33.76], [-1.01, 3.27, 32.92], [-2.45, 1.46, 32.08], [-1.0, 4.18, 30.64], [-2.43, 0.56, 29.83], [-0.99, 2.35, 28.96], [-2.45, 5.07, 27.59], [-1.09, 3.21, 26.68], [-2.56, 1.43, 25.94], [-3.88, 4.16, 49.34], [-5.33, 0.48, 48.35], [-3.88, 2.33, 47.64], [-5.33, 5.07, 46.17], [-3.88, 3.26, 45.35], [-5.33, 1.48, 44.51], [-3.89, 4.18, 43.09], [-5.33, 0.56, 42.25], [-3.89, 2.37, 41.42], [-5.33, 5.08, 39.98], [-3.89, 3.27, 39.14], [-5.33, 1.46, 38.3], [-3.89, 4.18, 36.87], [-5.33, 0.56, 36.03], [-3.89, 2.37, 35.19], [-5.33, 5.08, 33.76], [-3.89, 3.27, 32.92], [-5.33, 1.46, 32.08], [-3.89, 4.22, 30.67], [-5.34, 0.56, 29.83], [-3.89, 2.37, 29.04], [-5.33, 5.09, 27.59], [-3.9, 3.26, 26.88], [-5.26, 1.45, 25.91], [-6.77, 4.16, 49.34], [-8.21, 0.48, 48.35], [-6.76, 2.33, 47.64], [-8.21, 5.07, 46.17], [-6.77, 3.26, 45.35], [-8.21, 1.48, 44.51], [-6.77, 4.18, 43.09], [-8.21, 0.56, 42.25], [-6.77, 2.37, 41.42], [-8.21, 5.08, 39.98], [-6.77, 3.27, 39.14], [-8.21, 1.46, 38.3], [-6.77, 4.18, 36.87], [-8.21, 0.56, 36.03], [-6.77, 2.37, 35.19], [-8.21, 5.08, 33.76], [-6.77, 3.27, 32.92], [-8.21, 1.46, 32.08], [-6.77, 4.18, 30.65], [-8.22, 0.53, 29.8], [-6.79, 2.36, 28.97], [-8.2, 5.03, 27.53], [-6.69, 3.24, 26.72], [-8.12, 1.43, 25.92], [-9.65, 4.16, 49.34], [-11.09, 0.48, 48.35], [-9.65, 2.33, 47.64], [-11.09, 5.07, 46.17], [-9.65, 3.26, 45.35], [-11.09, 1.48, 44.51], [-9.65, 4.18, 43.09], [-11.09, 0.56, 42.25], [-9.65, 2.37, 41.42], [-11.09, 5.08, 39.98], [-9.65, 3.27, 39.14], [-11.09, 1.46, 38.3], [-9.65, 4.18, 36.87], [-11.09, 0.56, 36.03], [-9.65, 2.37, 35.19], [-11.09, 5.08, 33.76], [-9.65, 3.27, 32.92], [-11.09, 1.46, 32.08], [-9.65, 4.16, 30.62], [-11.09, 0.53, 29.8], [-9.65, 2.34, 28.93], [-11.11, 5.02, 27.51], [-9.65, 3.2, 26.6], [-11.16, 1.42, 25.9]], "largest_force_eV_per_A": 0.068}, "run_times": ["structure search with the learned potential PET-MAD and D3 (156 atoms): 199 s on 16 vCPUs (Intel Xeon).", "r²SCAN+rVV10 potentials and edges of a bulk crystal in our DFT code, 2 runs (2 to 6 atoms): 3 to 9 s each on 16 vCPUs (AMD EPYC).", "HSE06 band edges of a bulk crystal in our DFT code, 2 runs (2 to 6 atoms): 8 s each on 16 vCPUs (AMD EPYC, Intel Xeon).", "r²SCAN+rVV10 relaxation of a slab in our DFT code, 3 runs (60 to 156 atoms): 43 to 643 s each on 16 vCPUs (AMD EPYC).", "r²SCAN+rVV10 single point of a slab in our DFT code, 3 runs (60 to 156 atoms): 24 to 215 s each on 16 vCPUs (AMD EPYC)."]}